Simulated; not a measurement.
{"property": "segregation of a dopant, solute or vacancy to a planar fault", "host": "BAs", "host_structure": "zinc-blende", "fault": "coherent twin boundary on (1 1 1)", "guest": "Ga on a site of B, neutral", "series": ["Guests on sites of B at the coherent twin boundary on (1 1 1) in zinc-blende BAs"], "definition": "A segregation energy is that of the cell with the guest at a site, less that with it at the reference, 7.3 Å from the fault's middle. A negative one means that the fault binds the guest. The twin is a rotated one, which keeps the crystal's polarity. The record is for this charge alone, which needn't be the stable one.", "method": "r²SCAN in VASP 6.6.1, with plane waves and PAW, in a fixed periodic cell of 288 sites, in which the faults lie 17 Å apart and the guest 11.7 Å from its images. The learned potential PET-MAD, which knows no charge, relaxed 24 starts, with the guest or its neighbours pushed off each site. r²SCAN relaxed every atom, from each ideal site, shaken and without symmetry. It took the PAW files As, B and Ga_d, and our own optimiser moved the atoms. Any Bader charges are critic2's, on VASP's grid, and any moments are within the PAW spheres. The plane waves had a cutoff of 400 eV, with Gaussian smearing of 0.01 eV, and energies are taken to zero width. The k-mesh was 2×2×1, shifted off Γ. Each final structure was run with and without spin, unless it had closed shells and a gap of over 0.4 eV, and the lower state kept. HSE06 and PBEsol repeated the main sites as single points on r²SCAN's structures, at 400 and 400 eV. The structures were scaled by 0.998 for PBEsol, which brings the pure host to that functional's own volume. HSE06 began from r²SCAN's spin, at the one k-point (¼, ¼, ¼) and with a coarser grid for the orbitals, and its energies add r²SCAN's change from those to its own mesh and grid. There is no spin–orbit coupling, and no vibration or temperature. Neighbours are listed out to 2.53 Å, or to 1.22 times the nearest one's distance if that is more. The clean fault's and the perfect crystal's values are from smaller cells, with their own meshes and cutoffs.", "known_errors": "No segregation energy has been checked against a measurement. Wider or longer cells moved ten guests' energies by 0.003 eV (3%) on average, and at most by 0.019. A search with about three times the starts, and harder shakes, changed one of 32 cases drawn at random by over 0.01 eV: an interstitial H, by 0.08. None of those guests had a lone pair. Any checks and tests that are quoted were made in another program, our DFT code, on like cells. On 33 cases in semiconductors, the two programs' segregation energies differed on average by 0.005 eV (2%) in r²SCAN and 0.004 (2%) in HSE06, and at most by 0.04 of 1.5 eV.", "segregation_energy_on_the_site_nearest_the_fault's_middle_eV": {"r2SCAN": -0.097, "HSE06": -0.091, "PBEsol": -0.091}, "agreement": "The methods agree on the sign. They span 0.006, or 6% of their mean size.", "sites": [{"height_ang": -1.05, "segregation_energy_eV": {"r2SCAN": -0.097, "HSE06": -0.091, "PBEsol": -0.091}, "r2SCAN": {"without_the_guest": {"stacking": "hexagonal", "neighbours_ang": "3 As at 2.073, 1 As at 2.094"}, "neighbours_ang": "3 As at 2.297, 1 As at 2.311", "move_off_the_site_ang": 0.01, "bader_charge_e": 0.6, "gap_on_a_mesh_that_misses_the_band_edges_eV": 1.7}}, {"height_ang": 1.74, "segregation_energy_eV": {"r2SCAN": -0.055, "HSE06": -0.051, "PBEsol": -0.05}, "r2SCAN": {"without_the_guest": {"stacking": "cubic", "neighbours_ang": "1 As at 2.069, 3 As at 2.074"}, "neighbours_ang": "1 As at 2.296, 3 As at 2.301", "move_off_the_site_ang": 0.0, "bader_charge_e": 0.6, "gap_on_a_mesh_that_misses_the_band_edges_eV": 1.7}}, {"height_ang": -3.81, "segregation_energy_eV": {"r2SCAN": 0.012}, "r2SCAN": {"without_the_guest": {"stacking": "cubic", "neighbours_ang": "4 As at 2.073"}, "neighbours_ang": "4 As at 2.293", "move_off_the_site_ang": 0.01, "bader_charge_e": 0.6, "gap_on_a_mesh_that_misses_the_band_edges_eV": 1.71}}, {"height_ang": 4.5, "segregation_energy_eV": {"r2SCAN": 0.004}, "r2SCAN": {"without_the_guest": {"stacking": "cubic", "neighbours_ang": "4 As at 2.072"}, "neighbours_ang": "4 As at 2.295", "move_off_the_site_ang": 0.01, "bader_charge_e": 0.6, "gap_on_a_mesh_that_misses_the_band_edges_eV": 1.7}}, {"height_ang": -6.57, "segregation_energy_eV": {"r2SCAN": 0.0}, "r2SCAN": {"without_the_guest": {"stacking": "cubic", "neighbours_ang": "4 As at 2.073"}, "neighbours_ang": "4 As at 2.295", "move_off_the_site_ang": 0.0, "bader_charge_e": 0.6, "gap_on_a_mesh_that_misses_the_band_edges_eV": 1.71}}, {"height_ang": 7.27, "role": "the reference", "stands_at_eV": 0.0, "r2SCAN": {"without_the_guest": {"stacking": "cubic", "neighbours_ang": "4 As at 2.073"}, "neighbours_ang": "4 As at 2.295", "move_off_the_site_ang": 0.0, "bader_charge_e": 0.6, "gap_on_a_mesh_that_misses_the_band_edges_eV": 1.71}}], "change_in_the_fault's_energy_for_each_percent_of_those_sites_mJ_per_m2": {"about": "It's an estimate for dilute guests spread at random, with no segregation. One part sums the energies on the 4 atomic planes of B nearest the fault, and is uncertain by about 0.3, from the reference alone. The other is from the fault's own stress, as each per cent changes the lattice by +0.19%, taken as alike along all axes.", "r2SCAN": 0.0, "its_parts": {"from_the_sites": -2.2, "from_the_lattice": 2.2}}, "relaxation_volume_at_the_reference_from_the_cell's_pressure_r2SCAN_ang3": 15.6, "clean_fault_r2SCAN": {"energy_mJ_per_m2": 15.7, "expansion_along_the_normal_ang": 0.021, "volume_for_each_site_ang3": 13.73}, "perfect_crystal_r2SCAN": {"space_group": "F-43m (216)", "unstrained_cell_to_which_the_indices_refer": {"a_ang": 4.787, "b_ang": 4.787, "c_ang": 4.787, "alpha": 90.0, "beta": 90.0, "gamma": 90.0}, "bulk_modulus_at_fixed_shape_and_sites_GPa": 142, "unstrained_gap_on_its_own_denser_mesh_eV": 1.4}, "structures_r2SCAN": {"about": "The atoms are those nearest the guest, in Å from it, with z along the fault's normal.", "cell_ang": [[10.154, -5.862, 0.0], [0.0, 11.725, 0.0], [0.0, 0.0, 33.204]], "at_a_height_of_-1.05_ang": ["Ga 0.000 0.000 0.000", "As 1.871 1.080 -0.781", "As 0.000 -2.160 -0.781", "As -1.871 1.080 -0.781", "As 0.000 0.000 2.311", "B 1.731 2.976 -0.018", "B 3.443 0.012 -0.018", "B -1.712 -2.987 -0.018", "B 1.712 -2.987 -0.018", "B -3.443 0.011 -0.018", "B -1.731 2.976 -0.018", "B 1.727 0.997 -2.827", "B 0.000 -1.994 -2.827", "B -1.727 0.997 -2.827", "B 1.718 0.992 2.837", "B 0.000 -1.984 2.837", "B -1.718 0.992 2.837"], "at_the_reference": ["Ga 0.000 0.000 0.000", "As 0.001 -2.160 -0.772", "As -1.871 1.081 -0.771", "As 1.872 1.081 -0.771", "As 0.001 0.001 2.297", "B -1.713 -2.984 -0.008", "B -3.441 0.009 -0.008", "B 1.715 -2.984 -0.008", "B -1.727 2.978 -0.008", "B 1.729 2.977 -0.008", "B 3.443 0.008 -0.008", "B -1.717 -0.991 2.821", "B 1.719 -0.991 2.821", "B 0.001 1.984 2.821", "B -1.726 0.998 -2.818", "B 1.728 0.998 -2.818", "B 0.001 -1.994 -2.819"]}, "run_times": ["r²SCAN relaxation of the perfect crystal, in VASP (2 atoms): 78 s on 16 vCPUs (AMD EPYC).", "r²SCAN relaxation of a fault, with single points of it and of the perfect crystal, in VASP (24 atoms): 210 s on 32 vCPUs (AMD EPYC).", "a search of a guest's sites and forms on the learned potential PET-MAD (288 atoms): 177 s on 16 vCPUs (AMD EPYC).", "r²SCAN runs of the wide cell without a guest, in VASP, 2 runs (288 atoms): 1,308 to 4,587 s each on 32 vCPUs (AMD EPYC, Intel Xeon).", "r²SCAN relaxation and single point of a guest at one site, in VASP, 6 runs (288 atoms): 6,631 to 10,370 s each on 32 vCPUs (AMD EPYC).", "HSE06 single points on r²SCAN's structures, in VASP, 3 runs (288 atoms): 4,977 to 6,229 s each on 32 vCPUs (AMD EPYC).", "PBEsol search for the perfect crystal's volume, in VASP (2 atoms): 12 s on 16 vCPUs (AMD EPYC).", "PBEsol single points on r²SCAN's structures, in VASP, 3 runs (288 atoms): 403 to 485 s each on 32 vCPUs (AMD EPYC)."]}